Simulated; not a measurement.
{"material": "amorphous Si₈₃Mg₁₁La₆ oxide", "family": "silicate, aluminate and oxynitride glasses", "design": {"Al": 0, "Mg": 11, "Sr": 0, "La": 6, "Y": 0, "Sc": 0, "Ta": 0, "Ti": 0, "nitrogen": 0}, "nominal_atomic_percent": {"Si": 29.02, "Mg": 3.85, "La": 2.1, "O": 65.03}, "method": "One small cell of this glass, which a learned potential quenched from the melt. r²SCAN in the DFT code relaxed the atoms without spin, in a cell whose volume the potential had set, and HSE06 was run on the result. A gap lies between a cell's highest filled and lowest empty levels at Γ, so tail and defect states count. The formation energy is from the elements' crystals and O₂ and N₂ molecules, with no correction. The quench is many orders of magnitude faster than any real melt's, and the glass has no hydrogen or pores, so a deposited film may be denser or lighter. This composition may crystallise or unmix when it is really melted.", "check_against_measurements": "None of these values has been checked against measurements.", "atoms_in_the_cell": {"La": 2, "Mg": 3, "O": 52, "Si": 23}, "shows_crystalline_order": false, "formation_energy_ev_per_atom": -2.961, "r2scan_gap_ev": 4.682, "hse06_gap_ev": 5.778, "relaxation": {"converged": true, "steps": 13, "energy_change_ev": -0.12, "largest_force_left_ev_per_angstrom": 0.031}, "structure_from_the_learned_potential": {"cubic_cell_side_angstrom": 10.597, "positions_angstrom": {"La": [[1.009, 1.708, 7.215], [7.026, 6.185, 0.984]], "Mg": [[9.515, 0.484, 2.093], [0.635, 0.391, 10.329], [5.207, 4.766, 6.5]], "O": [[9.56, 5.371, 7.441], [10.114, 7.941, 7.515], [3.197, 2.534, 3.478], [3.64, 8.181, 5.188], [3.627, 7.869, 7.967], [2.784, 1.493, 5.919], [6.088, 8.412, 4.477], [10.055, 10.427, 6.351], [1.47, 2.074, 9.453], [2.089, 1.952, 1.23], [8.405, 9.356, 4.754], [7.219, 1.684, 9.349], [5.943, 7.788, 9.192], [9.948, 6.49, 3.776], [4.519, 0.949, 1.813], [2.286, 6.3, 6.463], [5.689, 0.997, 7.335], [1.662, 8.937, 6.553], [7.491, 5.702, 3.091], [7.662, 1.091, 5.669], [8.291, 7.112, 9.013], [5.011, 0.405, 9.878], [0.613, 10.196, 8.584], [6.558, 3.447, 6.694], [9.644, 2.731, 6.992], [1.236, 8.213, 3.376], [5.1, 6.05, 5.143], [4.432, 7.227, 2.742], [4.846, 2.885, 8.913], [9.643, 0.919, 3.907], [9.375, 0.9, 0.156], [1.849, 5.648, 3.942], [5.286, 9.062, 1.127], [4.594, 5.471, 8.592], [7.841, 9.69, 9.373], [8.01, 6.833, 5.443], [2.689, 8.784, 1.294], [0.84, 4.19, 5.967], [0.223, 6.327, 9.571], [7.027, 0.337, 0.989], [0.824, 6.345, 1.576], [8.966, 4.451, 5.021], [0.417, 9.999, 1.475], [5.727, 4.578, 0.22], [2.38, 0.052, 3.076], [3.13, 4.05, 10.397], [5.227, 2.063, 4.99], [3.399, 4.037, 5.594], [9.043, 5.436, 0.659], [7.151, 8.66, 7.01], [0.641, 4.041, 0.398], [4.052, 7.015, 0.035]], "Si": [[9.741, 6.636, 8.397], [5.675, 1.505, 8.848], [8.942, 0.244, 5.157], [4.601, 4.227, 9.76], [4.072, 7.999, 1.35], [7.333, 8.371, 8.573], [0.807, 6.656, 3.155], [7.392, 8.309, 5.423], [3.056, 1.364, 2.4], [6.382, 1.96, 6.164], [2.099, 5.072, 5.435], [7.936, 0.512, 10.199], [4.821, 7.389, 4.373], [2.83, 7.843, 6.527], [1.862, 3.079, 0.043], [3.664, 2.459, 5.026], [0.284, 9.325, 7.293], [9.799, 4.178, 6.37], [8.543, 5.83, 4.274], [4.495, 7.072, 9.055], [5.421, 0.057, 0.83], [1.615, 9.403, 2.348], [0.012, 5.53, 0.416]]}}, "structure_relaxed_by_dft": {"cubic_cell_side_angstrom": 10.597, "positions_angstrom": {"La": [[1.029, 1.684, 7.233], [7.031, 6.091, 1.068]], "Mg": [[9.547, 0.543, 2.095], [0.58, 0.331, 10.299], [5.269, 4.76, 6.458]], "O": [[9.576, 5.346, 7.493], [10.111, 7.908, 7.463], [3.207, 2.522, 3.524], [3.64, 8.201, 5.162], [3.631, 7.88, 7.943], [2.864, 1.524, 5.995], [6.109, 8.405, 4.46], [10.066, 10.426, 6.342], [1.48, 1.984, 9.508], [2.045, 2.021, 1.314], [8.42, 9.36, 4.734], [7.2, 1.709, 9.357], [5.929, 7.791, 9.155], [9.898, 6.466, 3.65], [4.449, 0.935, 1.786], [2.283, 6.312, 6.462], [5.727, 0.998, 7.309], [1.66, 8.951, 6.53], [7.43, 5.623, 3.169], [7.707, 1.123, 5.655], [8.292, 7.136, 9.01], [4.996, 0.439, 9.855], [0.585, 10.14, 8.58], [6.624, 3.456, 6.718], [9.663, 2.723, 7.031], [1.21, 8.196, 3.368], [5.107, 6.07, 5.139], [4.438, 7.263, 2.732], [4.816, 2.891, 8.847], [9.687, 0.91, 3.908], [9.338, 0.885, 0.164], [1.811, 5.638, 3.976], [5.258, 9.077, 1.082], [4.584, 5.478, 8.593], [7.798, 9.704, 9.376], [8.043, 6.835, 5.436], [2.671, 8.802, 1.3], [0.863, 4.172, 6.019], [0.21, 6.375, 9.589], [6.982, 0.355, 0.989], [0.921, 6.307, 1.562], [9.007, 4.455, 5.047], [0.396, 9.99, 1.473], [5.718, 4.511, 0.209], [2.334, 0.059, 3.094], [3.114, 4.021, 10.374], [5.281, 2.13, 4.991], [3.426, 4.056, 5.604], [9.088, 5.502, 0.744], [7.162, 8.67, 6.995], [0.605, 4.037, 0.307], [4.033, 7.034, 0.023]], "Si": [[9.735, 6.645, 8.4], [5.673, 1.524, 8.815], [8.962, 0.244, 5.141], [4.593, 4.214, 9.745], [4.055, 8.016, 1.338], [7.322, 8.381, 8.567], [0.804, 6.63, 3.145], [7.413, 8.311, 5.415], [3.021, 1.372, 2.433], [6.432, 1.981, 6.164], [2.103, 5.057, 5.462], [7.894, 0.528, 10.207], [4.829, 7.403, 4.37], [2.826, 7.848, 6.504], [1.845, 3.052, 0.048], [3.704, 2.467, 5.061], [0.266, 9.305, 7.267], [9.814, 4.162, 6.411], [8.547, 5.804, 4.281], [4.485, 7.077, 9.043], [5.381, 0.074, 0.803], [1.592, 9.404, 2.363], [0.038, 5.55, 0.413]]}}, "run_times": ["a learned potential's quench at 7 K/ps in LAMMPS, 4 melts to a run, 4 runs (398 to 400 atoms): 2,410 to 3,848 s each on 4 vCPUs (AMD EPYC).", "a learned potential's quench of 6 small cells in LAMMPS (80 atoms): 170 s on 4 vCPUs (Intel Xeon).", "r²SCAN relaxation, 6 runs (80 atoms): 35 to 119 s each on 16 vCPUs (Intel Xeon).", "r²SCAN single point, 6 runs (80 atoms): 7 to 14 s each on 16 vCPUs (Intel Xeon).", "HSE06 single point, 6 runs (80 atoms): 18 to 39 s each on 16 vCPUs (Intel Xeon)."]}